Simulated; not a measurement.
{"formula": "La3Zn2Sb3O14", "space_group": "R-3m", "property": "lattice thermal conductivity", "of": {"temperature_K": 300}, "method": {"name": "harmonic phonons by finite displacements in r²SCAN", "program": "Our DFT code for the forces and phonopy 4.13 for the interpolation, with our own scripts for the force constants and sums", "known_error": "In our tests of r²SCAN, 11 of 136 crystals with a measured structure had an imaginary mode, and in 7 crystals whose lowest mode was at 20i to 73i cm⁻¹, VASP's lay within 9 cm⁻¹ of it."}, "notes": ["The values leave out spin–orbit coupling.", "The remaining notes are on the crystal's structure and ground state.", "The gap in r²SCAN is typically 20 to 30% too narrow, by our tests."], "caution": "Some of these results are doubtful; see the notes after them.", "structure": {"cell": {"a": 7.55, "c": 17.551}, "sites": [["La", "9d", 0.5, 0, 0.5], ["Zn", "3a", 0, 0, 0], ["Zn", "3b", 0, 0, 0.5], ["Sb", "9e", 0.5, 0, 0], ["O", "6c", 0, 0, 0.1073], ["O", "18h", 0.1296, 0.8704, 0.6871], ["O", "18h", 0.1442, 0.8558, 0.4428]], "relaxed_in": "r²SCAN", "starting_structure": "a guess, made by putting other elements into another crystal's structure, and relaxing or resizing it with learned potentials"}, "values": {"conductivity_W_per_m_K": null}, "ground_state": {"method": "r²SCAN", "program": "our DFT code", "energy_above_hull_meV_per_atom": 0, "magnetic_order": "none"}, "notes_on_the_results": {"notes": ["No conductivity was calculated, since the Boltzmann equation needs every phonon to be real.", "There are imaginary modes at 4 of the 4 wavevectors that were calculated. The lowest calculated mode is 75i cm⁻¹ at Γ. It has 79% of its kinetic energy on Zn and 10% on O, and moves the atoms mostly perpendicular to c. Zn moves furthest. So the crystal would distort at 0 K, unless zero-point motion prevents it. Heat can make such a structure stable, which harmonic phonons can't show."]}, "run_times": {"this_property": ["Our DFT code, r²SCAN single point (22 atoms, 4×4×4 k-mesh): 19 s on 4 vCPUs (AMD EPYC).", "Our DFT code, r²SCAN single point, 70 runs: from 8 s (22 atoms, 4×4×4 k-mesh) to 39 s (44 atoms, 32 k-points) on 16 vCPUs (AMD EPYC), summing to 23 min.", "Our DFT code, r²SCAN DFPT permittivity and Born charges with their ground state (22 atoms, 4×4×4 k-mesh, further k-points of its own for the field's response): 18 s on 16 vCPUs (AMD EPYC).", "phonopy, phonon spectrum and thermal properties from given force constants (22 atoms): 3 s on 4 vCPUs (AMD EPYC).", "phonopy, phonon density of states from given force constants (22 atoms): 2 s on 4 vCPUs (AMD EPYC).", "Together these used 6.3 vCPU-hours."]}}